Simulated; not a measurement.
{"material": "R3c BiFeO₃(11-20) on P-3m1 BaMg₂Sb₂(10-11)", "family": "junctions of semiconductors and insulators", "design": {"substrate": "BaMg2Sb2", "film": "BiFeO3", "fit": 1}, "method": "One abrupt interface between two stoichiometric slabs in vacuum, at 0 K, with the film strained to the substrate. Indices are on the axes of each space group's standard setting. Each crystal was relaxed beforehand in r²SCAN+rVV10 in VASP. The learned potential PET-MAD ranked its faces and endings, and with D3 chose the arrangement, and but for magnetic metals and some other magnets set the film's thinning and inner displacements and each slab's far face, which DFT holds as they are. r²SCAN+rVV10 in our DFT code (PAW, 480 eV, dipole correction) relaxed up to 6 Å on each side of the interface, and the same atoms of each slab alone, for up to three pairs of endings. The values are those of the pair with the highest work of separation less the cost of its two cuts, which is the potential's less what the bare slabs gain in DFT. That pair's bare film is then compared, by its shape, with a table, made once beforehand, of the substrates that this library's calculations relaxed for the same cut of its face. Here the most like of them lies clearly above the lowest in a cell that tiles this one, of those with no more paired anions. So the film is also started from that lowest slab, strained to fit, and relaxed and run in the same way as the search's. It ends 0.14 J/m² lower, so the work of separation, the film's bare levels and the dipole are that film's. The field that carries the film's band edges to the interface in the joined cell is still fitted with the search's own film. Band edges are those of the unstrained bulk crystals in HSE06, plus any spin–orbit shift, lined up by the atoms' potentials in each slab's middle, and followed to the interface along any field there. The spin–orbit shifts of BaMg₂Sb₂ are from r²SCAN in VASP.", "check_against_measurements": {"summary": "The valence offsets were compared with published measurements on 103 pairs, whatever face was measured, and the conduction offsets on 40, many of them derived from measured gaps. They were 0.91 and 0.93 eV off (root mean square). Half of the valence offsets were within 0.38 eV, but 19 missed by over 1 eV, and the worst by 3.9 eV. Sorted afterwards, those with a face that is said to be made neutral by a partly filled plane, or with a warning of a field, did no better than predicting no change, and those with a gap of over 6 eV were about 1.2 eV off. The work and the dipole are unchecked. About a fifth of the library was added after this comparison: most of its magnets, ordered alloys and semimetals, every crystal of over 24 atoms, and those with Pr, Nd or a noble gas.", "properties": {"valence offset": {"bar": "missed, with a mean error in a change of 0.92 eV, against a bar of 0.35 and 1.76 for predicting no change", "least_change_taken_as_resolved": "0.95 eV"}, "conduction offset": {"bar": "missed, with a mean error in a change of 0.70 eV, against a bar of 0.35 and 1.42 for predicting no change", "least_change_taken_as_resolved": "0.95 eV"}}}, "known_limit": "Our DFT code often warns that a k-mesh, which is shifted off Γ, lacks the crystal's symmetry. For 107 bulk crystals with that warning, the HSE06 gaps were within 0.1 eV of VASP's. Its effect on the slabs is untested.", "warnings": ["HSE06 can miss a magnet's gap by over 1 eV. It makes those of iron(III)'s and chromium(III)'s oxides too wide, and those of manganese(II)'s compounds too narrow.", "Nothing tests how far the two crystals would react in time, or whether this interface could be grown. Other faces, endings or oxygen contents can give very different values."], "caution": "Some of these results are doubtful; see the notes after them.", "substrate": {"formula": "BaMg2Sb2", "space_group": "P-3m1", "lattice_lengths_A": [4.776, 4.776, 8.149], "face": "(10-11)", "cells_in_the_ending": 1, "outer_planes_before_relaxing": "Mg, BaSb at 1.0 Å, Sb at 1.3 Å, Mg at 2.1 Å", "on_the_relaxed_bare_face": "each element's outermost atom lies at a depth of 0.0 Å for Mg, 0.3 Å for Sb and 0.6 Å for Ba", "hse06_gap_eV": 1.17, "r2scan_rvv10_gap_without_spin_orbit_coupling_eV": 1.16, "spin_orbit_coupling_included": true, "bare_ionisation_energy_eV": 3.87, "bare_electron_affinity_eV": 2.71}, "film": {"formula": "BiFeO3", "space_group": "R3c", "lattice_lengths_A": [5.558, 5.558, 13.717], "face": "(11-20)", "cells_in_the_ending": 1, "outer_planes_before_relaxing": "O₂, O at 0.9 Å, Bi₂Fe₂ at 1.3 Å, O at 1.7 Å (the cut goes through a plane of O₃, and leaves it partly filled, with O₂)", "on_the_relaxed_bare_face": "each element's outermost atom lies at a depth of 0.0 Å for O, 0.6 Å for Bi and 1.2 Å for Fe", "space_group_note": "The group is that without the spins. The cell was relaxed in a magnetic order of lower symmetry.", "note": "The lattice lengths are the unstrained crystal's, and the bare levels the strained film's.", "hse06_gap_eV": 3.37, "r2scan_rvv10_gap_without_spin_orbit_coupling_eV": 1.89, "spin_orbit_coupling_included": false, "bare_ionisation_energy_eV": 6.2, "bare_electron_affinity_eV": 2.82}, "fit": "2 cells of BiFeO₃(11-20) on 2 of BaMg₂Sb₂(10-11), with [1-100] along [2-1-1-3], in 87.3 Å² and 200 atoms; the film is strained by +3.9% and −4.6% in the plane and +1.2% along its normal", "values": {"valence_offset_eV": -2.52, "conduction_offset_eV": -0.31, "work_of_separation_J_per_m2": 0.98, "shortest_distance_across_A": 1.93, "interface_dipole_eV": -0.19, "alignment": "staggered (type II), with the lower conduction edge in BiFeO₃ and the higher valence edge in BaMg₂Sb₂"}, "standard_errors": {}, "definitions": {"valence_offset_eV": "The film's valence edge less the substrate's.", "conduction_offset_eV": "The film's conduction edge less the substrate's.", "work_of_separation_J_per_m2": "The energy to part the interface into two relaxed slabs, with the film still strained.", "shortest_distance_across_A": "The shortest distance between an atom of the substrate and one of the film.", "interface_dipole_eV": "How far joining raises the film's levels against the substrate's, from where a common vacuum level puts them."}, "search": ["the learned potential PET-MAD, with D3's dispersion, relaxed 48 placings of 3 pairs of endings, and has a work of separation of 1.11 J/m² for this one, against its own bare slabs", "BaMg₂Sb₂ ends, before relaxing and in one cell of its face, in Mg, BaSb at 1.0 Å, Sb at 1.3 Å, Mg at 2.1 Å", "BiFeO₃ ends, before relaxing and in one cell of its face, in O₂, O at 0.9 Å, Bi₂Fe₂ at 1.3 Å, O at 1.7 Å (the cut goes through a plane of O₃, and leaves it partly filled, with O₂)", "the potential has no spin, and was given Ga in place of Fe"], "other_endings": ["with BiFeO₃ ending in O, O at 0.4 Å, O at 1.1 Å, Bi₂Fe₂ at 1.5 Å (the cut goes through a plane of O₃, and leaves it partly filled, with O), the search's own cells rank 0.12 J/m² behind in the same DFT, and that pair was taken no further", "with BiFeO₃ ending in O, O at 0.4 Å, O at 1.3 Å, Bi₂Fe₂ at 1.7 Å (the cut goes through a plane of O₂, and leaves it partly filled, with O), the search's own cells rank 0.18 J/m² behind in the same DFT, and that pair was taken no further"], "bonding": "shortest distance across 1.93 Å (O–Mg, the film's atom first); contacts within 1.17 times their covalent radii and 0.7 Å of both atoms' shortest: O–Mg 2.3 per nm² at 1.93–1.95 Å, O–Ba 2.3 per nm² at 2.58–2.65 Å, Bi–Sb 1.1 per nm² at 2.95 Å", "magnetism": ["bulk BiFeO₃ is antiferromagnetic, with 4.0 µB on Fe, which came lowest from 6 collinear starts in VASP's r²SCAN before it was relaxed, by 89 meV for each magnetic atom; longer and non-collinear orders weren't tried, and the real crystal's may differ", "in our DFT code's spheres, which differ from VASP's, its magnetic atoms nearest the interface have 3.4 to 3.6 µB on Fe, against 3.4 to 3.7 µB on Fe at the bare face; inside the slab they have 3.7 µB on Fe", "BiFeO₃'s cells are counted as magnetic ones, and its slab's moments needn't cancel", "BiFeO₃'s edges leave out spin–orbit coupling", "with spins started as in the bulk, the joined cell has 0.0 µB, and its parts 0.0"], "moments_of_the_structures_atoms_bohr_magnetons": [-0.0, -0.0, -0.0, -0.0, -0.0, -0.0, -0.0, -0.0, -0.0, 0.0, 0.0, -0.0, -0.0, -0.0, -0.0, -0.0, -0.0, 0.0, -0.0, -0.0, -0.0, 0.0, 0.0, -0.0, 0.0, 0.0, 0.0, -0.0, 0.0, 0.0, -0.0, -0.0, -0.0, -0.0, -0.0, 0.0, -0.0, -0.0, -0.0, -0.0, -0.0, -0.0, 0.0, -0.0, -0.0, 0.0, 0.0, -0.0, -0.0, 0.0, 0.0, -0.0, -0.0, 0.0, -0.0, -0.0, -0.0, 0.0, -0.01, -0.0, -0.18, 0.21, -0.13, -0.0, -0.0, 3.49, -3.52, 0.0, 0.18, 0.1, -0.02, -0.07, -0.05, -0.0, 0.0, 3.66, -3.65, 0.01, 0.1, 0.07, -0.1, -0.11, -0.03, -0.0, -0.0, 3.7, -3.7, 0.03, 0.09, 0.09, -0.09, -0.09, -0.04, -0.0, 0.0, 3.7, -3.7, 0.03, 0.1, 0.09, -0.09, -0.08, -0.03, -0.0, 0.0, 3.7, -3.71, 0.04, 0.08, 0.13, -0.06, -0.09, 0.02, -0.0, 0.0, 3.69, -3.66, 0.05, 0.08, -0.01, -0.09, -0.15, 0.05, 0.0, -0.0, 3.62, -3.64, 0.14, -0.09, 0.16, -0.18, 0.21, -0.13, -0.0, -0.0, 3.49, -3.52, 0.0, 0.18, 0.1, -0.02, -0.07, -0.05, -0.0, 0.0, 3.66, -3.65, 0.01, 0.1, 0.07, -0.1, -0.11, -0.04, -0.0, -0.0, 3.7, -3.7, 0.03, 0.09, 0.09, -0.09, -0.09, -0.04, -0.0, 0.0, 3.7, -3.7, 0.04, 0.1, 0.09, -0.09, -0.1, -0.04, -0.0, -0.0, 3.7, -3.7, 0.04, 0.09, 0.06, -0.1, -0.1, -0.06, -0.0, 0.0, 3.68, -3.72, 0.03, 0.06, -0.01, -0.11, -0.13, -0.04, 0.0, 0.0, 3.59, -3.45, 0.07, -0.21, 0.14], "structure": {"cell_A": [[2.388, 9.139, 0.0], [-9.552, 0.0, 0.0], [0.0, 0.0, 56.0]], "symbols": "Mg Sb Ba Sb Mg Mg Sb Ba Sb Mg Mg Sb Ba Sb Mg Mg Sb Ba Sb Mg Mg Sb Ba Sb Mg Mg Sb Ba Sb Mg Mg Sb Ba Sb Mg Mg Sb Ba Sb Mg Mg Sb Ba Sb Mg Mg Sb Ba Sb Mg Mg Sb Ba Sb Mg Mg Sb Ba Sb Mg O O O Bi Bi Fe Fe O O O O O O Bi Bi Fe Fe O O O O O O Bi Bi Fe Fe O O O O O O Bi Bi Fe Fe O O O O O O Bi Bi Fe Fe O O O O O O Bi Bi Fe Fe O O O O O O Bi Bi Fe Fe O O O O O O Bi Bi Fe Fe O O O O O O Bi Bi Fe Fe O O O O O O Bi Bi Fe Fe O O O O O O Bi Bi Fe Fe O O O O O O Bi Bi Fe Fe O O O O O O Bi Bi Fe Fe O O O O O O Bi Bi Fe Fe O O O", "substrate_atoms": 60, "positions_from_the_learned_potential_A": [[-2.39, 4.94, 7.57], [-4.77, 6.35, 7.93], [-2.39, 8.93, 8.16], [-2.39, 2.32, 8.41], [-4.77, 3.67, 9.31], [-4.77, 6.78, 10.8], [-2.39, 8.21, 11.61], [-2.39, 1.65, 11.88], [-4.78, 4.23, 12.12], [-2.39, 5.63, 12.95], [-2.39, 8.68, 14.49], [-2.39, 0.95, 15.33], [-4.78, 3.52, 15.56], [-2.39, 6.1, 15.8], [-4.78, 7.5, 16.64], [-2.39, 1.41, 18.18], [-4.78, 2.82, 19.01], [-2.39, 5.39, 19.25], [-4.78, 7.97, 19.49], [-4.78, 0.24, 20.32], [-4.78, 3.29, 21.87], [-2.39, 4.69, 22.7], [-4.77, 7.28, 22.95], [-4.79, 0.72, 23.18], [-2.36, 2.09, 24.01], [-2.28, 5.1, 25.51], [-4.73, 6.47, 26.3], [-4.78, 0.04, 26.8], [-2.26, 2.52, 26.81], [-4.75, 3.7, 27.28], [-7.16, 4.94, 7.57], [0.0, 6.35, 7.93], [-7.16, 8.93, 8.16], [-7.16, 2.32, 8.41], [0.0, 3.67, 9.31], [0.0, 6.78, 10.8], [-7.16, 8.21, 11.61], [-7.16, 1.65, 11.88], [-0.0, 4.23, 12.12], [-7.16, 5.63, 12.95], [-7.16, 8.68, 14.49], [-7.16, 0.95, 15.33], [0.0, 3.52, 15.56], [-7.16, 6.1, 15.8], [0.0, 7.5, 16.64], [-7.16, 1.41, 18.18], [0.0, 2.82, 19.01], [-7.16, 5.39, 19.25], [-0.0, 7.97, 19.49], [0.0, 0.24, 20.32], [-0.0, 3.29, 21.87], [-7.16, 4.69, 22.7], [-0.01, 7.28, 22.95], [0.02, 0.68, 23.17], [-7.19, 2.11, 24.07], [-7.29, 5.14, 25.59], [-0.07, 6.67, 26.28], [2.33, 8.94, 26.93], [-7.31, 2.51, 26.94], [-0.05, 4.18, 27.56], [-1.7, 6.71, 48.29], [-6.14, 5.94, 48.43], [-5.06, 8.27, 47.81], [-4.15, 6.38, 47.5], [-7.15, 3.92, 47.17], [-7.04, 6.98, 47.24], [-6.81, 0.77, 47.39], [0.99, 5.75, 47.25], [-2.99, 7.87, 46.0], [-3.92, 3.77, 46.11], [-5.79, 6.16, 45.78], [-1.29, 5.63, 45.56], [-6.41, 3.41, 44.85], [0.67, 6.05, 44.43], [-5.87, 8.33, 44.53], [-2.27, 7.04, 44.49], [-5.24, 4.85, 44.49], [-3.52, 5.62, 44.12], [-4.17, 3.15, 43.29], [-2.75, 8.32, 43.14], [-0.97, 6.07, 42.96], [-5.94, 5.47, 42.84], [-5.25, 7.92, 42.04], [-4.04, 6.01, 41.64], [-7.03, 3.73, 41.68], [-6.99, 7.03, 41.67], [-6.39, 0.18, 41.66], [1.32, 5.63, 41.29], [-2.95, 7.76, 40.48], [-3.95, 3.79, 40.36], [-5.74, 6.07, 40.15], [-1.16, 5.47, 40.03], [-6.44, 3.35, 39.22], [0.73, 6.01, 38.83], [-5.83, 8.29, 38.87], [-2.21, 7.03, 38.86], [-5.2, 4.75, 38.84], [-3.46, 5.63, 38.48], [-4.15, 3.19, 37.67], [-2.75, 8.36, 37.55], [-0.97, 6.07, 37.34], [-5.94, 5.47, 37.22], [-5.25, 7.92, 36.41], [-4.04, 6.01, 36.02], [-7.03, 3.73, 36.06], [-6.99, 7.03, 36.05], [-6.39, 0.18, 36.03], [1.32, 5.63, 35.66], [-2.95, 7.76, 34.86], [-3.96, 3.69, 34.73], [-5.74, 6.09, 34.48], [-1.19, 5.44, 34.42], [-6.52, 3.4, 33.56], [0.77, 6.02, 33.26], [-5.74, 8.27, 33.28], [-2.23, 7.08, 33.18], [-5.3, 4.88, 33.0], [-3.48, 5.68, 32.91], [-4.32, 3.37, 32.07], [-2.62, 8.45, 31.88], [-0.97, 6.15, 31.72], [-6.33, 5.56, 31.63], [-5.32, 8.26, 30.3], [-4.35, 6.44, 29.24], [-7.0, 4.21, 30.03], [-7.05, 7.5, 30.37], [-6.13, 0.2, 30.49], [-6.68, 6.19, 29.12], [-2.93, 8.25, 29.15], [-4.77, 4.01, 29.22], [-7.67, 2.14, 48.29], [-2.55, 1.37, 48.43], [-1.47, 3.7, 47.81], [-0.56, 1.81, 47.5], [-1.18, 8.49, 47.17], [-3.45, 2.41, 47.24], [-0.84, 5.34, 47.39], [-4.98, 1.18, 47.25], [0.59, 3.3, 46.0], [2.05, 8.34, 46.11], [-2.2, 1.59, 45.78], [-7.26, 1.06, 45.56], [-0.44, 7.98, 44.85], [-5.3, 1.48, 44.43], [-2.29, 3.76, 44.53], [-8.24, 2.47, 44.49], [-1.65, 0.28, 44.49], [0.06, 1.05, 44.12], [1.8, 7.72, 43.29], [0.84, 3.75, 43.14], [-6.94, 1.5, 42.96], [-2.36, 0.9, 42.84], [-1.66, 3.35, 42.04], [-0.46, 1.44, 41.64], [-1.06, 8.29, 41.68], [-3.41, 2.47, 41.67], [-0.42, 4.75, 41.66], [-4.65, 1.06, 41.29], [0.63, 3.19, 40.48], [2.02, 8.36, 40.36], [-2.16, 1.5, 40.15], [-7.13, 0.9, 40.03], [-0.47, 7.92, 39.22], [-5.24, 1.44, 38.83], [-2.25, 3.73, 38.87], [-8.18, 2.47, 38.86], [-1.62, 0.18, 38.84], [0.13, 1.06, 38.48], [1.82, 7.76, 37.67], [0.83, 3.79, 37.55], [-6.94, 1.5, 37.34], [-2.36, 0.9, 37.22], [-1.66, 3.35, 36.41], [-0.46, 1.44, 36.02], [-1.06, 8.29, 36.06], [-3.41, 2.47, 36.05], [-0.42, 4.75, 36.03], [-4.65, 1.06, 35.66], [0.63, 3.19, 34.86], [2.1, 8.31, 34.64], [-2.1, 1.43, 34.53], [-7.16, 0.87, 34.4], [-0.46, 7.88, 33.59], [-5.25, 1.59, 33.23], [-2.36, 3.83, 33.33], [-8.22, 2.57, 33.2], [-1.56, 0.12, 33.26], [0.22, 1.07, 32.74], [1.79, 7.8, 32.06], [0.55, 3.78, 31.96], [-6.78, 1.54, 31.6], [-2.23, 0.89, 31.66], [-1.97, 3.35, 30.42], [-0.47, 1.52, 30.6], [-0.95, 8.45, 30.39], [-3.79, 2.93, 30.33], [-0.68, 4.63, 30.76], [-4.36, 1.22, 29.97], [0.41, 4.75, 29.35], [1.54, 8.84, 29.44]], "relaxed_positions_A": [[-2.39, 4.94, 7.57], [-4.77, 6.35, 7.93], [-2.39, 8.93, 8.16], [-2.39, 2.32, 8.41], [-4.77, 3.67, 9.31], [-4.77, 6.78, 10.8], [-2.39, 8.21, 11.61], [-2.39, 1.65, 11.88], [-4.78, 4.23, 12.12], [-2.39, 5.63, 12.95], [-2.39, 8.68, 14.49], [-2.39, 0.95, 15.33], [-4.78, 3.52, 15.56], [-2.39, 6.1, 15.8], [-4.78, 7.5, 16.64], [-2.39, 1.41, 18.18], [-4.78, 2.82, 19.01], [-2.39, 5.39, 19.25], [-4.78, 7.97, 19.49], [-4.78, 0.24, 20.32], [-4.78, 3.29, 21.87], [-2.39, 4.69, 22.7], [-4.77, 7.3, 22.91], [-4.79, 0.72, 23.21], [-2.36, 2.07, 24.02], [-2.27, 5.1, 25.49], [-4.72, 6.45, 26.29], [-4.8, 0.01, 26.77], [-2.27, 2.49, 26.88], [-4.75, 3.7, 27.27], [-7.16, 4.94, 7.57], [0.0, 6.35, 7.93], [-7.16, 8.93, 8.16], [-7.16, 2.32, 8.41], [0.0, 3.67, 9.31], [0.0, 6.78, 10.8], [-7.16, 8.21, 11.61], [-7.16, 1.65, 11.88], [0.0, 4.23, 12.12], [-7.16, 5.63, 12.95], [-7.16, 8.68, 14.49], [-7.16, 0.95, 15.33], [0.0, 3.52, 15.56], [-7.16, 6.1, 15.8], [0.0, 7.5, 16.64], [-7.16, 1.41, 18.18], [0.0, 2.82, 19.01], [-7.16, 5.39, 19.25], [0.0, 7.97, 19.49], [0.0, 0.24, 20.32], [0.0, 3.29, 21.87], [-7.16, 4.69, 22.7], [-0.0, 7.29, 22.93], [0.01, 0.68, 23.2], [-7.19, 2.1, 24.02], [-7.29, 5.15, 25.56], [-0.08, 6.65, 26.31], [2.33, 8.93, 26.96], [-7.29, 2.53, 26.94], [-0.04, 4.15, 27.56], [-1.69, 6.7, 48.31], [-6.12, 5.93, 48.44], [-5.05, 8.26, 47.83], [-4.14, 6.38, 47.51], [-7.14, 3.91, 47.19], [-7.02, 6.97, 47.26], [-6.8, 0.77, 47.41], [1.01, 5.75, 47.27], [-2.98, 7.87, 46.02], [-3.91, 3.77, 46.13], [-5.78, 6.15, 45.8], [-1.28, 5.62, 45.58], [-6.4, 3.41, 44.87], [0.69, 6.05, 44.45], [-5.86, 8.32, 44.55], [-2.26, 7.03, 44.51], [-5.22, 4.84, 44.51], [-3.51, 5.61, 44.14], [-4.16, 3.15, 43.31], [-2.74, 8.32, 43.16], [-0.96, 6.07, 42.98], [-5.93, 5.47, 42.86], [-5.24, 7.91, 42.06], [-4.03, 6.0, 41.66], [-7.02, 3.72, 41.7], [-6.98, 7.03, 41.69], [-6.38, 0.18, 41.67], [1.33, 5.63, 41.31], [-2.94, 7.75, 40.5], [-3.94, 3.78, 40.38], [-5.73, 6.07, 40.17], [-1.15, 5.47, 40.05], [-6.43, 3.34, 39.24], [0.74, 6.0, 38.85], [-5.82, 8.29, 38.89], [-2.2, 7.03, 38.88], [-5.19, 4.75, 38.86], [-3.45, 5.63, 38.49], [-4.14, 3.18, 37.69], [-2.74, 8.35, 37.57], [-0.96, 6.07, 37.36], [-5.93, 5.47, 37.24], [-5.24, 7.91, 36.43], [-4.03, 6.0, 36.04], [-7.02, 3.72, 36.08], [-6.98, 7.03, 36.06], [-6.38, 0.18, 36.05], [1.33, 5.63, 35.68], [-2.94, 7.75, 34.88], [-3.94, 3.75, 34.76], [-5.71, 6.12, 34.51], [-1.21, 5.44, 34.42], [-6.49, 3.43, 33.62], [0.77, 6.05, 33.25], [-5.76, 8.32, 33.29], [-2.22, 7.09, 33.17], [-5.31, 4.91, 32.99], [-3.48, 5.69, 32.88], [-4.35, 3.36, 32.03], [-2.65, 8.48, 31.88], [-0.92, 6.23, 31.72], [-6.38, 5.6, 31.62], [-5.33, 8.27, 30.32], [-4.31, 6.41, 29.22], [-6.97, 4.17, 29.94], [-7.01, 7.4, 30.41], [-6.14, 0.23, 30.48], [-6.64, 6.13, 29.07], [-2.92, 8.18, 29.11], [-4.77, 4.01, 29.2], [-7.66, 2.14, 48.31], [-2.54, 1.36, 48.44], [-1.46, 3.69, 47.83], [-0.55, 1.81, 47.51], [-1.17, 8.48, 47.19], [-3.44, 2.4, 47.26], [-0.83, 5.34, 47.41], [-4.96, 1.18, 47.27], [0.6, 3.3, 46.02], [2.06, 8.34, 46.13], [-2.19, 1.59, 45.8], [-7.24, 1.05, 45.58], [-0.43, 7.98, 44.87], [-5.28, 1.48, 44.45], [-2.28, 3.75, 44.55], [-8.23, 2.46, 44.51], [-1.64, 0.28, 44.51], [0.07, 1.04, 44.14], [1.81, 7.72, 43.31], [0.85, 3.75, 43.16], [-6.93, 1.5, 42.98], [-2.34, 0.9, 42.86], [-1.65, 3.34, 42.06], [-0.45, 1.44, 41.66], [-1.05, 8.29, 41.7], [-3.4, 2.46, 41.69], [-0.41, 4.75, 41.67], [-4.64, 1.06, 41.31], [0.64, 3.18, 40.5], [2.03, 8.35, 40.38], [-2.15, 1.5, 40.17], [-7.12, 0.9, 40.05], [-0.46, 7.91, 39.24], [-5.23, 1.44, 38.85], [-2.24, 3.72, 38.89], [-8.17, 2.46, 38.88], [-1.61, 0.18, 38.86], [0.14, 1.06, 38.49], [1.83, 7.75, 37.69], [0.84, 3.78, 37.57], [-6.93, 1.5, 37.36], [-2.34, 0.9, 37.24], [-1.65, 3.34, 36.43], [-0.45, 1.44, 36.04], [-1.05, 8.29, 36.08], [-3.4, 2.46, 36.06], [-0.41, 4.75, 36.05], [-4.64, 1.06, 35.68], [0.64, 3.18, 34.88], [2.13, 8.38, 34.7], [-2.09, 1.47, 34.55], [-7.18, 0.88, 34.41], [-0.46, 7.91, 33.68], [-5.26, 1.62, 33.21], [-2.37, 3.84, 33.31], [-8.19, 2.57, 33.17], [-1.58, 0.14, 33.26], [0.2, 1.06, 32.7], [1.75, 7.79, 32.11], [0.53, 3.8, 32.0], [-6.82, 1.55, 31.67], [-2.28, 0.92, 31.61], [-1.95, 3.39, 30.43], [-0.49, 1.49, 30.57], [-0.96, 8.44, 30.32], [-3.75, 2.89, 30.29], [-0.64, 4.65, 30.76], [-4.45, 1.21, 29.95], [0.46, 4.73, 29.33], [1.54, 8.78, 29.48]], "largest_force_eV_per_A": 0.067}, "notes_on_the_results": {"warnings": ["BiFeO₃'s bare levels, and so the dipole, are those of its partly filled plane, and may be far from a real surface's. So may the line-up, where the crystals hardly bond.", "The joined cell has rearranged, moving an atom of O in BiFeO₃ by 1.9 Å, and another search could end elsewhere.", "Alone, the slab of BiFeO₃ has rearranged, moving an atom of O by 2.6 Å. Its bare levels are that slab's, and the work is measured against it.", "The joined cell is the search's own, and wasn't started again from the lower bare film, so it may not be the lowest. A lower one would have a higher work, and could have another line-up and dipole.", "The comparison with measurements had each search's own bare slabs and joined cell, so it doesn't test a work that is found this way."]}, "run_times": ["structure search with the learned potential PET-MAD and D3 (200 atoms): 1,308 s on 16 vCPUs (AMD EPYC).", "r²SCAN+rVV10 potentials and edges of a bulk crystal in our DFT code, 2 runs (5 to 10 atoms): 6 to 40 s each on 16 vCPUs (AMD EPYC).", "HSE06 band edges of a bulk crystal in our DFT code, 2 runs (5 to 10 atoms): 8 to 28 s each on 16 vCPUs (AMD EPYC).", "r²SCAN+rVV10 relaxation of a slab in our DFT code, 8 runs (60 to 200 atoms): 75 to 3,758 s each on 16 vCPUs (AMD EPYC).", "r²SCAN+rVV10 single point of a slab in our DFT code, 7 runs (60 to 200 atoms): 22 to 511 s each on 16 vCPUs (AMD EPYC).", "r²SCAN+rVV10 relaxation of the film that starts from the table's slab in our DFT code (140 atoms): 720 s on 16 vCPUs (Intel Xeon).", "r²SCAN+rVV10 single point of the film that starts from the table's slab in our DFT code (140 atoms): 524 s on 16 vCPUs (Intel Xeon).", "HSE06 band edges of BaMg₂Sb₂, at listed points and over the zone, in our DFT code (5 atoms): 13 s on 16 vCPUs (AMD EPYC).", "HSE06 band edges of BiFeO₃, at listed points and over the zone, in our DFT code (10 atoms): 37 s on 16 vCPUs (Intel Xeon)."]}